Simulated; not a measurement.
{"series": "Local modes of v_O–H_i(+1) across hosts", "what_changes": "the host", "about": "These values are gathered from the members' own records, and the series may have further members that aren't given here. A pair of members is compared in the methods that have both. The methods disagree on it if two put it in opposite orders, each by more than any stated margin, and it's otherwise too close to tell if one is within that margin. Signs are counted likewise. A percentage is null where the mean size is within the margin. Agreement between methods doesn't show that they're right.", "quantities": [{"quantity": "the harmonic wavenumber of the highest local vibrational mode of the defect's light atoms and their neighbours, in cm⁻¹", "methods_and_checks": ["Plane-wave PAW DFT in VASP, by finite displacements, in cells of 64 to 224 sites. Each method relaxes the defect itself, on one fixed lattice. A mode counts as local only outside the host's phonon bands, so a defect with none may still vibrate faster than one whose mode lies in a gap between them. Another method's value is for the mode that is highest in r²SCAN, though it may not be that method's own highest. It's r²SCAN's value times their ratio, which may be from a smaller cell or fewer k-points. A small v is a vacancy. For modes of H, r²SCAN passed a check against 43 measured lines, mostly stretches, in Si, Ge, III–V and II–VI compounds and oxides. Taking the anharmonic fundamental where one is given, it was 3.3% off on average and 12% at worst, and its changes between defects in one host were 15% off, with the right sign in all 61 that were over 3%. Ten of those stretches have only a harmonic value, which was 5% too high on average. With the same anharmonic shifts, HSE06 was about 4% off (mostly too high), PBEsol 6% (mostly too low) and RPBE 3%."], "members": [{"member": "Hf₀.₅Zr₀.₅O₂ in hafnia's polar orthorhombic form, with Hf and Zr in alternate (001) planes", "note": "In r²SCAN it lies 65% above the host's phonon bands. The light atom with the largest share is H (98%), which is nearest to Hf at 2.10 Å and Hf at 2.26 Å. The H is substitutional. Its form may be metastable in r²SCAN.", "r²SCAN": 1294.0, "HSE06": 1292.0, "PBEsol": 1251.0, "RPBE": 1305.0}, {"member": "anatase TiO₂", "note": "In r²SCAN it lies 46% above the host's phonon bands. The light atom with the largest share is H (95%), which is nearest to Ti at 2.03 Å and Ti at 2.03 Å. The H is substitutional.", "r²SCAN": 1296.0, "HSE06": 1284.0, "PBEsol": 1254.0, "RPBE": 1332.0}, {"member": "bixbyite In₂O₃", "note": "In r²SCAN it lies 70% above the host's phonon bands. The light atom with the largest share is H (96%), which is nearest to In at 2.05 Å and In at 2.17 Å. The H is substitutional.", "r²SCAN": 1064.0, "HSE06": 1068.0, "PBEsol": 1022.0, "RPBE": 1069.0}, {"member": "bixbyite Sc₂O₃", "note": "In r²SCAN it lies 64% above the host's phonon bands. The light atom with the largest share is H (98%), which is nearest to Sc at 2.17 Å and Sc at 2.22 Å. The H is substitutional.", "r²SCAN": 1151.0, "HSE06": 1158.0, "PBEsol": 1097.0, "RPBE": 1147.0}, {"member": "bixbyite Y₂O₃", "note": "In r²SCAN it lies 76% above the host's phonon bands. The light atom with the largest share is H (98%), which is nearest to Y at 2.34 Å and Y at 2.37 Å. The H is substitutional.", "r²SCAN": 1093.0, "HSE06": 1082.0, "PBEsol": 1038.0, "RPBE": 1087.0}, {"member": "crystalline InGaZnO₄, with Ga and Zn ordered in rows", "note": "In r²SCAN it lies 68% above the host's phonon bands. The light atom with the largest share is H (97%), which is nearest to Ga at 1.78 Å and Zn at 1.97 Å.", "r²SCAN": 1172.0, "HSE06": 1165.0, "PBEsol": 1091.0, "RPBE": 1167.0}, {"member": "cuprite Cu₂O", "note": "In r²SCAN it lies 104% above the host's phonon bands. The light atom with the largest share is H (99%), which is nearest to Cu at 1.62 Å and Cu at 1.62 Å. The H is substitutional.", "r²SCAN": 1318.0, "HSE06": 1298.0, "PBEsol": 1309.0, "RPBE": 1359.0}, {"member": "hafnon, HfSiO₄", "note": "In r²SCAN it lies 83% above the host's phonon bands. The light atom with the largest share is H (98%), which is nearest to Si at 1.52 Å and Hf at 2.30 Å. The H is substitutional.", "r²SCAN": 2044.0, "HSE06": 2050.0, "PBEsol": 1972.0, "RPBE": 2053.0}, {"member": "hexagonal La₂O₃", "note": "In r²SCAN it lies 43% above the host's phonon bands. The light atom with the largest share is H (96%), which is nearest to La at 2.82 Å and La at 2.82 Å. The H is substitutional.", "r²SCAN": 789.0, "HSE06": 774.0, "PBEsol": 724.0, "RPBE": 760.0}, {"member": "litharge-type SnO", "note": "In r²SCAN it lies 64% above the host's phonon bands. The light atom with the largest share is H (94%), which is nearest to Sn at 2.24 Å and Sn at 2.26 Å. The H is substitutional.", "r²SCAN": 874.0, "HSE06": 888.0, "PBEsol": 851.0, "RPBE": 860.0}, {"member": "monoclinic HfO₂", "note": "In r²SCAN it lies 64% above the host's phonon bands. The light atom with the largest share is H (98%), which is nearest to Hf at 2.10 Å and Hf at 2.17 Å. The H is substitutional.", "r²SCAN": 1348.0, "HSE06": 1348.0, "PBEsol": 1320.0, "RPBE": 1371.0}, {"member": "monoclinic ZrO₂", "note": "In r²SCAN it lies 64% above the host's phonon bands. The light atom with the largest share is H (98%), which is nearest to Zr at 2.13 Å and Zr at 2.18 Å. The H is substitutional.", "r²SCAN": 1319.0, "HSE06": 1318.0, "PBEsol": 1281.0, "RPBE": 1319.0}, {"member": "orthorhombic Si₂N₂O", "note": "In r²SCAN it lies 28% above the host's phonon bands. The light atom with the largest share is H (92%), which is nearest to Si at 1.70 Å and Si at 1.71 Å. The H is substitutional.", "r²SCAN": 1542.0, "HSE06": 1537.0, "PBEsol": 1590.0, "RPBE": 1591.0}, {"member": "polar orthorhombic HfO₂", "note": "In r²SCAN it lies 67% above the host's phonon bands. The light atom with the largest share is H (98%), which is nearest to Hf at 2.10 Å and Hf at 2.23 Å. The H is substitutional.", "r²SCAN": 1311.0, "HSE06": 1308.0, "PBEsol": 1273.0, "RPBE": 1326.0}, {"member": "quartz-type GeO₂", "note": "In r²SCAN it lies 226% above the host's phonon bands. The light atom with the largest share is H (94%), which is nearest to O at 1.00 Å.", "r²SCAN": 3210.0, "HSE06": 3299.0, "PBEsol": 2861.0, "RPBE": 3157.0}, {"member": "rhombohedral LaAlO₃", "note": "In r²SCAN it lies 54% above the host's phonon bands. The light atom with the largest share is H (94%), which is nearest to Al at 1.99 Å and Al at 1.99 Å. The H is substitutional.", "r²SCAN": 1177.0, "HSE06": 1167.0, "PBEsol": 1164.0, "RPBE": 1196.0}, {"member": "rock-salt MgO", "note": "In r²SCAN it lies 43% above the host's phonon bands. The light atom with the largest share is H (95%), which is nearest to Mg at 2.20 Å and Mg at 2.20 Å. The H is substitutional.", "r²SCAN": 1005.0, "HSE06": 1000.0, "PBEsol": 976.0, "RPBE": 1007.0}, {"member": "rutile GeO₂", "note": "In r²SCAN it lies 51% above the host's phonon bands. The light atom with the largest share is H (94%), which is nearest to Ge at 1.83 Å and Ge at 1.86 Å. The H is substitutional.", "r²SCAN": 1302.0, "HSE06": 1332.0, "PBEsol": 1261.0, "RPBE": 1294.0}, {"member": "rutile SnO₂", "note": "In r²SCAN it lies 40% above the host's phonon bands. The light atom with the largest share is H (92%), which is nearest to Sn at 2.11 Å and Sn at 2.12 Å. The H is substitutional.", "r²SCAN": 1085.0, "HSE06": 1080.0, "PBEsol": 1061.0, "RPBE": 1109.0}, {"member": "rutile TiO₂", "note": "In r²SCAN it lies 40% above the host's phonon bands. The light atom with the largest share is H (92%), which is nearest to Ti at 2.08 Å and Ti at 2.08 Å. The H is substitutional.", "r²SCAN": 1170.0, "HSE06": 1163.0, "PBEsol": 1138.0, "RPBE": 1195.0}, {"member": "tetragonal SrTiO₃", "note": "In r²SCAN it lies 52% above the host's phonon bands. The light atom with the largest share is H (94%), which is nearest to Ti at 2.05 Å and Ti at 2.06 Å. The H is substitutional.", "r²SCAN": 1269.0, "HSE06": 1255.0, "PBEsol": 1231.0, "RPBE": 1291.0}, {"member": "wurtzite BeO", "note": "In r²SCAN it lies 6% above the host's phonon bands, but so near them that the longest longitudinal optical waves, which the cell lacks, may reach it. The light atom with the largest share is H (72%), which is nearest to Be at 1.78 Å and Be at 1.78 Å. The H is substitutional.", "r²SCAN": 1154.0, "HSE06": 1142.0, "PBEsol": 1116.0, "RPBE": 1145.0}, {"member": "wurtzite ZnO", "note": "In r²SCAN it lies 52% above the host's phonon bands. The light atom with the largest share is H (96%), which is nearest to Zn at 1.91 Å and Zn at 1.92 Å. The H is substitutional.", "r²SCAN": 889.0, "HSE06": 895.0, "PBEsol": 863.0}, {"member": "zircon, ZrSiO₄", "note": "In r²SCAN it lies 84% above the host's phonon bands. The light atom with the largest share is H (98%), which is nearest to Si at 1.52 Å and Zr at 2.32 Å. The H is substitutional.", "r²SCAN": 2035.0, "HSE06": 2045.0, "PBEsol": 1956.0, "RPBE": 2037.0}, {"member": "α-Al₂O₃", "note": "In r²SCAN it lies 44% above the host's phonon bands. The light atom with the largest share is H (95%), which is nearest to Al at 1.91 Å and Al at 1.91 Å. The H is substitutional.", "r²SCAN": 1262.0, "HSE06": 1264.0, "PBEsol": 1259.0, "RPBE": 1284.0}, {"member": "α-quartz SiO₂", "note": "In r²SCAN it lies 89% above the host's phonon bands. The light atom with the largest share is H (97%), which is nearest to Si at 1.47 Å.", "r²SCAN": 2311.0, "HSE06": 2329.0, "PBEsol": 2246.0, "RPBE": 2311.0}, {"member": "β-Ga₂O₃", "note": "In r²SCAN it lies 103% above the host's phonon bands. The light atom with the largest share is H (99%), which is nearest to Ga at 1.63 Å. The H is substitutional.", "r²SCAN": 1645.0, "HSE06": 1638.0, "PBEsol": 1581.0, "RPBE": 1622.0}, {"member": "θ-Al₂O₃", "note": "In r²SCAN it lies 61% above the host's phonon bands. The light atom with the largest share is H (97%), which is nearest to Al at 1.71 Å and Al at 2.13 Å. The H is substitutional.", "r²SCAN": 1542.0, "HSE06": 1535.0, "PBEsol": 1492.0, "RPBE": 1549.0}], "agreement": {"margin": 10.0, "all methods": {"on_each_member's_sign": {"agree": 28, "disagree": 0}, "on_each_pair's_order": {"agree": 348, "disagree": 9, "too_close_to_tell": 21}}, "HSE06 against r²SCAN": {"on_each_member's_sign": {"agree": 28, "disagree": 0}, "on_each_pair's_order": {"agree": 356, "disagree": 2, "too_close_to_tell": 20}, "mean_difference": 1.54, "mean_absolute_difference_as_percent_of_the_mean_size": 0.9, "mean_absolute_difference_in_changes_between_members_as_percent_of_their_mean_size": 3.7}, "PBEsol against r²SCAN": {"on_each_member's_sign": {"agree": 28, "disagree": 0}, "on_each_pair's_order": {"agree": 357, "disagree": 1, "too_close_to_tell": 20}, "mean_difference": -49.8, "mean_absolute_difference_as_percent_of_the_mean_size": 3.9, "mean_absolute_difference_in_changes_between_members_as_percent_of_their_mean_size": 10.1}, "RPBE against r²SCAN": {"on_each_member's_sign": {"agree": 27, "disagree": 0}, "on_each_pair's_order": {"agree": 332, "disagree": 1, "too_close_to_tell": 18}, "mean_difference": 5.96, "mean_absolute_difference_as_percent_of_the_mean_size": 1.2, "mean_absolute_difference_in_changes_between_members_as_percent_of_their_mean_size": 5.1}}}]}